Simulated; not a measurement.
{"formula": "ScNbNi4Al2", "space_group": "P4/mmm", "property": "orbital make-up of the electronic states", "method": {"name": "r²SCAN, with Löwdin's projections of the states", "program": "our DFT code", "known_error": "In our tests on 61 crystals, our DFT code and VASP agreed within 0.05 eV on a centre and 1 point on a share nine times in ten, but another choice of orbitals often changes a share by 10 to 60% of itself, and typically moves a centre by 0.1 eV, or by 0.3 for an early metal's d and 0.7 for a metal's p."}, "notes": ["Our DFT code projects the states on free atoms' orbitals, made orthogonal by Löwdin's method, and our own script averages over energy, so counts and shares are approximate.", "A shell's centre is the mean energy of the middle 80% of its filled states, over all its element's atoms, and its marks are the means around their 10% and 90% points. Its count includes its share of the bonds, so a formally empty shell has one too.", "Energies are from the Fermi level, and states are counted down to −12 eV, or −17 for Sc 3d, Nb 4d and Al 3p. A shell may have gaps between its marks, so its centre is a mean and needn't be a level. Weight in a distant band can pull a mark far out, and the centre too.", "Densities of states are of both spins, and are converged to about 5%, except beside narrow peaks and in dips. Those at the Fermi level are averaged over about 0.1 eV, so beside a steep edge they take in its tail.", "The rest of the states lies in shells that aren't named, such as most elements' outer s, or in no orbital, as between the atoms. Most metals' empty p shells aren't projected on, so their neighbours' counts and shares take in part of that weight.", "The d shell of Sc is wide enough to take in part of the neighbours' states, so its weight in the filled states and at the Fermi level can be too high."], "structure": {"cell": {"a": 4.242, "c": 5.965}, "sites": [["Sc", "1a", 0, 0, 0], ["Nb", "1d", 0.5, 0.5, 0.5], ["Ni", "4i", 0, 0.5, 0.2662], ["Al", "1b", 0, 0, 0.5], ["Al", "1c", 0.5, 0.5, 0]], "relaxed_in": "r²SCAN", "starting_structure": "a guess, made by putting other elements into another crystal's structure, and relaxing or resizing it with learned potentials"}, "values": {"filled_shells": {"Sc 3d": {"electrons_per_atom": 2.0, "centre_eV": -2.62, "lower_mark_eV": -5.3, "upper_mark_eV": -0.6}, "Nb 4d": {"electrons_per_atom": 4.4, "centre_eV": -3.2, "lower_mark_eV": -5.5, "upper_mark_eV": -0.6}, "Ni 3d": {"electrons_per_atom": 8.9, "centre_eV": -2.25, "lower_mark_eV": -3.5, "upper_mark_eV": -1.0}, "Al 3p": {"electrons_per_atom": 2.6, "centre_eV": -3.38, "lower_mark_eV": -5.8, "upper_mark_eV": -0.8}}, "states_at_the_fermi_level_per_eV_per_atom": 0.68, "mean_states_per_eV_per_atom_in_ranges_from_the_fermi_level": {"−1.5 to 0 eV": 0.65, "−0.3 to 0 eV": 0.62, "0 to 0.3 eV": 0.65, "0 to 1.5 eV": 0.48}, "shares_at_the_fermi_level_percent": {"Ni 3d": 52, "Nb 4d": 19, "Al 3p": 12, "Sc 3d": 9, "the rest": 7}, "states_at_the_fermi_level_per_eV_per_atom_of_its_element": {"Sc 3d": 0.48, "Nb 4d": 1.04, "Ni 3d": 0.71, "Al 3p": 0.33}}, "ground_state": {"method": "r²SCAN", "program": "our DFT code", "energy_above_hull_meV_per_atom": 0, "magnetic_order": "none"}, "notes_on_the_results": {"notes": ["Within 1.5 eV of the Fermi level the density of states, per eV and atom and averaged over about 0.1 eV, is highest (1.26) at −0.60 eV. It stays above half of that from −0.78 to −0.23 eV. Within 1.5 eV of the Fermi level it is lowest (0.16) at −1.05 eV."]}, "run_times": {"this_property": ["Our DFT code, r²SCAN single point with density of states (8 atoms, 486 k-points, 2,816-point k-mesh for the density of states): 16 s on 16 vCPUs (AMD EPYC)."]}}